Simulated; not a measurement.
{"material": "amorphous Mg₅₂Al₃₄Si₁₄ oxide", "family": "silicate, aluminate and oxynitride glasses", "design": {"Al": 34, "Mg": 52, "Sr": 0, "La": 0, "Y": 0, "Sc": 0, "Ta": 0, "Ti": 0, "nitrogen": 0}, "nominal_atomic_percent": {"Mg": 22.51, "Al": 14.72, "Si": 6.06, "O": 56.71}, "method": "One small cell of this glass, which a learned potential quenched from the melt. r²SCAN in the DFT code relaxed the atoms without spin, in a cell whose volume the potential had set, and HSE06 was run on the result. A gap lies between a cell's highest filled and lowest empty levels at Γ, so tail and defect states count. The formation energy is from the elements' crystals and O₂ and N₂ molecules, with no correction. The quench is many orders of magnitude faster than any real melt's, and the glass has no hydrogen or pores, so a deposited film may be denser or lighter. This composition may crystallise or unmix when it is really melted.", "check_against_measurements": "None of these values has been checked against measurements.", "atoms_in_the_cell": {"Al": 12, "Mg": 18, "O": 46, "Si": 5}, "shows_crystalline_order": false, "formation_energy_ev_per_atom": -2.954, "r2scan_gap_ev": 3.808, "hse06_gap_ev": 4.868, "relaxation": {"converged": true, "steps": 6, "energy_change_ev": -0.077, "largest_force_left_ev_per_angstrom": 0.05}, "structure_from_the_learned_potential": {"cubic_cell_side_angstrom": 9.867, "positions_angstrom": {"Al": [[9.614, 5.95, 8.759], [4.517, 4.607, 0.235], [2.363, 6.495, 0.373], [6.861, 6.775, 0.479], [4.545, 1.925, 8.478], [8.374, 8.867, 3.857], [9.327, 1.716, 5.511], [5.884, 0.595, 3.129], [1.281, 7.917, 3.134], [4.142, 3.203, 3.223], [1.509, 5.449, 4.568], [5.58, 5.757, 7.606]], "Mg": [[1.307, 7.068, 6.844], [9.081, 2.241, 8.961], [4.546, 8.87, 0.541], [8.017, 9.633, 0.838], [1.325, 2.917, 3.494], [9.162, 4.573, 6.582], [1.583, 0.109, 5.302], [8.216, 3.908, 3.811], [7.646, 7.141, 6.517], [2.873, 3.535, 6.36], [2.423, 0.211, 8.532], [4.671, 8.261, 5.396], [1.636, 3.493, 9.201], [6.396, 3.136, 1.353], [3.706, 6.047, 2.654], [9.13, 6.065, 2.116], [6.144, 9.043, 8.115], [6.251, 3.746, 5.988]], "O": [[7.373, 7.537, 4.6], [3.928, 7.077, 0.864], [2.511, 0.005, 0.652], [2.814, 4.811, 0.01], [9.235, 1.346, 7.265], [9.3, 0.029, 4.918], [9.352, 6.509, 7.101], [5.526, 7.466, 7.029], [6.959, 6.538, 2.225], [6.522, 8.466, 0.118], [1.317, 6.804, 8.91], [0.009, 4.992, 3.78], [9.45, 7.971, 2.815], [5.751, 2.312, 2.973], [7.142, 5.232, 6.994], [8.566, 6.431, 0.186], [0.478, 2.696, 0.69], [7.354, 9.692, 2.697], [9.36, 2.244, 3.101], [2.044, 9.513, 3.269], [4.736, 4.437, 1.989], [9.413, 0.017, 9.357], [4.538, 4.524, 6.972], [9.715, 4.156, 8.481], [4.483, 9.845, 2.263], [1.496, 4.972, 6.245], [1.74, 7.232, 4.73], [2.798, 2.242, 8.136], [1.192, 2.103, 5.28], [4.882, 6.982, 3.927], [5.771, 5.697, 9.411], [4.547, 0.167, 8.79], [2.871, 2.063, 2.523], [5.482, 1.787, 6.944], [2.788, 4.464, 3.762], [7.886, 1.857, 0.717], [1.007, 9.152, 7.221], [6.588, 4.939, 4.29], [5.171, 3.008, 9.673], [7.962, 8.904, 7.351], [4.109, 2.506, 4.963], [3.468, 0.023, 6.038], [1.682, 6.604, 2.021], [8.213, 3.081, 5.567], [8.173, 4.099, 1.799], [5.611, 0.169, 4.824]], "Si": [[9.354, 9.632, 7.759], [2.905, 0.474, 2.127], [9.025, 2.697, 1.596], [6.418, 6.453, 3.756], [4.623, 1.14, 5.703]]}}, "structure_relaxed_by_dft": {"cubic_cell_side_angstrom": 9.867, "positions_angstrom": {"Al": [[9.604, 5.975, 8.751], [4.509, 4.602, 0.229], [2.367, 6.507, 0.382], [6.849, 6.778, 0.477], [4.478, 1.889, 8.489], [8.37, 8.858, 3.844], [9.321, 1.718, 5.449], [5.921, 0.603, 3.127], [1.274, 7.909, 3.146], [4.169, 3.204, 3.218], [1.497, 5.429, 4.56], [5.578, 5.753, 7.598]], "Mg": [[1.305, 7.049, 6.832], [9.086, 2.25, 8.939], [4.542, 8.875, 0.574], [8.1, 9.595, 0.815], [1.317, 2.921, 3.463], [9.151, 4.577, 6.584], [1.602, 0.127, 5.329], [8.189, 3.907, 3.792], [7.637, 7.158, 6.538], [2.855, 3.536, 6.335], [2.259, 0.234, 8.676], [4.741, 8.282, 5.377], [1.627, 3.516, 9.214], [6.404, 3.136, 1.304], [3.707, 6.047, 2.641], [9.118, 6.053, 2.113], [6.111, 9.061, 8.12], [6.221, 3.769, 5.99]], "O": [[7.363, 7.541, 4.607], [3.937, 7.08, 0.858], [2.501, 9.821, 0.737], [2.81, 4.821, 0.023], [9.234, 1.358, 7.227], [9.304, 0.012, 4.908], [9.35, 6.518, 7.094], [5.536, 7.476, 7.034], [6.959, 6.547, 2.225], [6.531, 8.479, 0.114], [1.319, 6.806, 8.913], [0.01, 4.972, 3.747], [9.448, 7.971, 2.788], [5.775, 2.314, 2.937], [7.135, 5.235, 6.995], [8.566, 6.458, 0.187], [0.481, 2.69, 0.704], [7.384, 9.699, 2.666], [9.331, 2.239, 3.113], [2.037, 9.505, 3.324], [4.75, 4.443, 1.979], [9.515, 0.047, 9.334], [4.507, 4.541, 6.978], [9.708, 4.179, 8.492], [4.495, 9.824, 2.318], [1.477, 4.961, 6.237], [1.705, 7.21, 4.74], [2.74, 2.225, 8.152], [1.198, 2.103, 5.26], [4.88, 6.993, 3.917], [5.773, 5.682, 9.404], [4.471, 0.139, 8.808], [2.889, 2.046, 2.551], [5.467, 1.761, 6.987], [2.791, 4.452, 3.759], [7.899, 1.826, 0.697], [1.008, 9.15, 7.2], [6.575, 4.947, 4.288], [5.137, 2.992, 9.657], [7.961, 8.915, 7.404], [4.179, 2.531, 4.973], [3.525, 0.019, 5.948], [1.705, 6.603, 2.04], [8.207, 3.089, 5.546], [8.163, 4.077, 1.775], [5.725, 0.217, 4.844]], "Si": [[9.363, 9.656, 7.738], [2.918, 0.451, 2.195], [9.015, 2.674, 1.596], [6.412, 6.457, 3.751], [4.674, 1.149, 5.693]]}}, "run_times": ["a learned potential's quench at 7 K/ps in LAMMPS, 4 melts to a run, 4 runs (397 to 402 atoms): 4,636 to 4,714 s each on 4 vCPUs (AMD EPYC).", "a learned potential's quench of 6 small cells in LAMMPS (81 atoms): 244 s on 4 vCPUs (AMD EPYC).", "r²SCAN relaxation, 6 runs (81 to 83 atoms): 12 to 79 s each on 16 vCPUs (AMD EPYC).", "r²SCAN single point, 6 runs (81 to 83 atoms): 5 to 16 s each on 16 vCPUs (AMD EPYC, Intel Xeon).", "HSE06 single point, 6 runs (81 to 83 atoms): 14 to 31 s each on 16 vCPUs (AMD EPYC, Intel Xeon)."]}